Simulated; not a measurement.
{"material": "Fm-3m Pt(110) on I-42d MgGeP₂(110)", "family": "metals on semiconductors and insulators", "design": {"substrate": "MgGeP2", "film": "Pt", "fit": 1}, "method": "One abrupt interface between two stoichiometric slabs in vacuum, at 0 K, with the film strained to the substrate. Indices are on the axes of each space group's standard setting. Each crystal was relaxed beforehand in r²SCAN+rVV10 in VASP. The learned potential PET-MAD ranked its faces and endings, and with D3 chose the arrangement, and but for magnetic metals and some other magnets set the film's thinning and inner displacements and each slab's far face, which DFT holds as they are. r²SCAN+rVV10 in our DFT code (PAW, 480 eV, dipole correction) relaxed up to 6 Å on each side of the interface, and the same atoms of each slab alone, for up to three pairs of endings. The values are those of the pair with the highest work of separation less the cost of its two cuts, which is the potential's less what the bare slabs gain in DFT. Band edges are those of the unstrained bulk crystals in HSE06, plus any spin–orbit shift from r²SCAN in VASP, lined up by the atoms' potentials in each slab's middle, and followed to the interface along any field there.", "check_against_measurements": {"summary": "The barriers were compared with published measurements on 249 pairs, whatever face was measured and with a pair's two barriers related by its measured gap, and were 0.45 eV off for electrons and 0.53 for holes (root mean square), with the largest misses on wide gaps. Their differences between two substrates under one metal beat predicting none, though for electrons only narrowly without the gaps of over 5 eV, but those between two metals on one substrate didn't: they were 0.44 eV off against 0.38, though 70% of those measured at 0.2 eV or more had the right sign. The works were compared with those of 62 pairs, mostly from liquid drops on ceramics or glass and then raised by 28% (the median by which the solid metals' calculated surface energies exceed their liquids' measured surface tensions), and were 0.76 J/m² too high on average, most of all on nitrides, SiC and diamond, and their differences were worse than predicting none (1.04 against 0.54 J/m²). The dipole is unchecked. Where two metals' barriers were calculated to differ by 0.65 eV or more, the measured difference was typically a third of that, so a ranking of metals is the calculation's, and may not hold in real contacts. The 25 electron barriers that were calculated at 0.6 eV or less, with 1.5 eV or more for holes, were 0.5 eV too low on average. About a fifth of the library was added after this comparison: most of its magnets, ordered alloys and semimetals, every crystal of over 24 atoms, and those with Pr, Nd or a noble gas. Eleven electron barriers with those metals, seven of them Cr's, were then 0.77 eV off, or 0.43 without Cr on BN, which was 2.2 eV too low. Three more were stopped unfinished.", "properties": {"electron barrier": {"bar": "missed, with an error in a change of substrate of 0.63 eV, against a bar of 0.40 and 1.31 for predicting no change", "least_change_taken_as_resolved": "0.65 eV"}, "hole barrier": {"bar": "missed, with an error in a change of substrate of 0.80 eV, against a bar of 0.40 and 1.71 for predicting no change", "least_change_taken_as_resolved": "0.8 eV"}}, "failed": {"a barrier's change between two metals on one substrate": "an error of 0.44 eV, against a bar of 0.40 and 0.38 for predicting no change", "work of separation": "an error in a change of 1.04 J/m², against a bar of 0.45 and 0.54 for predicting no change"}}, "known_limit": "Against measurements of liquid metals on crystals with a gap, this method's works of separation did worse than predicting no change. They are those of ideal, clean faces, and can be many times the measured ones, above all on diamond, SiC and nitrides. Our DFT code often warns that a k-mesh, which is shifted off Γ, lacks the crystal's symmetry. For 107 bulk crystals with that warning, the HSE06 gaps were within 0.1 eV of VASP's. Its effect on the slabs is untested.", "warnings": ["Nothing tests how far the two crystals would react in time, or whether this interface could be grown. Other faces, endings or oxygen contents can give very different values."], "caution": "Some of these results are doubtful; see the notes after them.", "substrate": {"formula": "MgGeP2", "space_group": "I-42d", "lattice_lengths_A": [5.746, 5.746, 10.588], "face": "(110)", "cells_in_the_ending": 1, "outer_planes_before_relaxing": "MgGeP₂, MgGeP₂ at 2.2 Å", "on_the_relaxed_bare_face": "each element's outermost atom lies at a depth of 0.0 Å for P, 0.7 Å for Mg and 0.8 Å for Ge", "hse06_gap_eV": 2.09, "r2scan_rvv10_gap_without_spin_orbit_coupling_eV": 1.67, "spin_orbit_coupling_included": true, "bare_ionisation_energy_eV": 5.79, "bare_electron_affinity_eV": 3.71}, "film": {"formula": "Pt", "space_group": "Fm-3m", "lattice_lengths_A": [3.935, 3.935, 3.935], "face": "(110)", "cells_in_the_ending": 1, "outer_planes_before_relaxing": "Pt, Pt at 1.4 Å, Pt at 2.8 Å", "note": "The lattice lengths are the unstrained crystal's, and the bare levels the strained film's.", "bare_work_function_eV": 5.47}, "fit": "4 cells of Pt(110) on 1 of MgGeP₂(110), with [1-11] along [1-11], in 43.0 Å² and 72 atoms; the film is strained by +3.2% and −4.9% in the plane and +0.9% along its normal", "values": {"electron_barrier_eV": 0.92, "hole_barrier_eV": 1.17, "work_of_separation_J_per_m2": 3.7, "shortest_distance_across_A": 2.24, "interface_dipole_eV": 0.85}, "standard_errors": {}, "definitions": {"electron_barrier_eV": "The substrate's conduction edge less the Fermi level.", "hole_barrier_eV": "The Fermi level less the substrate's valence edge.", "work_of_separation_J_per_m2": "The energy to part the interface into two relaxed slabs, with the film still strained.", "shortest_distance_across_A": "The shortest distance between an atom of the substrate and one of the film.", "interface_dipole_eV": "How far joining raises the film's levels against the substrate's, from where a common vacuum level puts them."}, "search": ["the learned potential PET-MAD, with D3's dispersion, relaxed 32 placings, and has a work of separation of 3.73 J/m² for this one", "MgGeP₂ ends, before relaxing and in one cell of its face, in MgGeP₂, MgGeP₂ at 2.2 Å"], "other_endings": [], "bonding": "shortest distance across 2.24 Å (Pt–P, the film's atom first); contacts within 1.17 times their covalent radii and 0.7 Å of both atoms' shortest: Pt–P 9.3 per nm² at 2.24–2.28 Å, Pt–Ge 11.6 per nm² at 2.50–2.63 Å, Pt–Mg 7.0 per nm² at 2.62–2.70 Å", "structure": {"cell_A": [[6.673, 0.0, 0.0], [-1.726, 6.446, 0.0], [0.0, 0.0, 43.2]], "symbols": "P Mg Ge P P Mg Ge P P Mg Ge P P Mg Ge P P Mg Ge P P Mg Ge P P Mg Ge P P Mg Ge P P Mg Ge P Pt Pt Pt Pt Pt Pt Pt Pt Pt Pt Pt Pt Pt Pt Pt Pt Pt Pt Pt Pt Pt Pt Pt Pt Pt Pt Pt Pt Pt Pt Pt Pt Pt Pt Pt Pt", "substrate_atoms": 36, "positions_from_the_learned_potential_A": [[4.84, 3.84, 6.91], [-1.49, 6.23, 7.59], [2.94, 3.09, 7.71], [2.57, 0.84, 7.28], [1.49, 4.1, 9.17], [5.8, 3.23, 9.22], [1.64, 6.43, 9.3], [5.57, 0.72, 9.48], [2.24, 0.7, 11.23], [2.47, 3.22, 11.37], [-1.7, 6.44, 11.38], [4.86, 4.12, 11.45], [5.7, 0.9, 13.27], [1.61, 6.45, 13.4], [-0.86, 3.22, 13.4], [1.35, 3.93, 13.52], [4.69, 3.93, 15.3], [-1.73, 6.45, 15.43], [2.47, 3.22, 15.43], [2.36, 0.9, 15.55], [1.5, 4.13, 17.34], [-0.86, 3.22, 17.46], [1.61, 6.45, 17.46], [5.55, 0.71, 17.58], [2.19, 0.75, 19.32], [2.38, 3.27, 19.59], [-1.71, 6.4, 19.46], [4.77, 4.09, 19.61], [5.8, 0.83, 21.4], [3.36, 0.02, 21.39], [5.8, 3.17, 21.47], [1.26, 4.02, 21.82], [4.59, 3.13, 23.53], [6.24, 0.49, 23.91], [1.49, 4.05, 24.17], [3.16, 1.37, 23.5], [1.9, 6.35, 36.29], [3.81, 2.32, 35.11], [1.52, 1.52, 33.6], [3.8, 2.32, 32.22], [1.89, 6.35, 30.84], [3.8, 2.33, 29.43], [1.88, 6.36, 28.04], [3.82, 2.31, 26.68], [1.89, 6.33, 25.15], [4.0, 4.74, 36.29], [5.91, 0.71, 35.11], [1.89, 6.35, 33.6], [5.9, 0.71, 32.22], [3.99, 4.74, 30.84], [5.9, 0.71, 29.42], [4.02, 4.78, 27.97], [5.9, 0.7, 26.56], [3.88, 4.64, 25.03], [1.53, 1.51, 36.29], [1.71, 3.93, 35.11], [-0.58, 3.13, 33.6], [1.7, 3.93, 32.22], [1.51, 1.51, 30.84], [1.7, 3.93, 29.45], [1.49, 1.48, 27.99], [1.69, 3.96, 26.75], [1.62, 1.66, 25.12], [-0.57, 3.13, 36.29], [-0.39, 5.54, 35.11], [3.99, 4.74, 33.6], [-0.4, 5.54, 32.22], [-0.59, 3.13, 30.84], [-0.4, 5.54, 29.4], [-0.6, 3.13, 28.04], [-0.43, 5.57, 26.49], [-0.58, 3.11, 25.2]], "relaxed_positions_A": [[4.84, 3.84, 6.91], [-1.49, 6.23, 7.59], [2.94, 3.09, 7.71], [2.57, 0.84, 7.28], [1.49, 4.1, 9.17], [5.8, 3.23, 9.22], [1.64, 6.43, 9.3], [5.57, 0.72, 9.48], [2.24, 0.7, 11.23], [2.47, 3.22, 11.37], [-1.7, 6.44, 11.38], [4.86, 4.12, 11.45], [5.7, 0.9, 13.27], [1.61, 6.45, 13.4], [-0.86, 3.22, 13.4], [1.35, 3.93, 13.52], [4.69, 3.93, 15.3], [-1.73, 6.45, 15.43], [2.47, 3.22, 15.43], [2.36, 0.9, 15.55], [1.5, 4.13, 17.34], [-0.86, 3.22, 17.46], [1.61, 6.45, 17.46], [5.55, 0.71, 17.58], [2.18, 0.75, 19.32], [2.36, 3.27, 19.6], [-1.71, 6.39, 19.46], [4.76, 4.08, 19.6], [5.79, 0.82, 21.4], [3.35, 0.02, 21.39], [5.79, 3.17, 21.48], [1.23, 4.02, 21.81], [4.59, 3.11, 23.55], [6.29, 0.47, 23.9], [1.49, 4.06, 24.18], [3.16, 1.37, 23.5], [1.91, 6.36, 36.28], [3.82, 2.33, 35.11], [1.53, 1.53, 33.6], [3.81, 2.33, 32.21], [1.89, 6.36, 30.84], [3.8, 2.34, 29.45], [1.89, 6.37, 28.05], [3.83, 2.32, 26.73], [1.89, 6.33, 25.17], [4.01, 4.75, 36.28], [5.92, 0.72, 35.11], [1.9, 6.36, 33.6], [5.91, 0.72, 32.21], [3.99, 4.75, 30.84], [5.91, 0.72, 29.42], [4.02, 4.79, 27.99], [5.9, 0.7, 26.57], [3.91, 4.65, 25.03], [1.54, 1.53, 36.28], [1.72, 3.94, 35.11], [-0.57, 3.14, 33.6], [1.71, 3.94, 32.21], [1.52, 1.53, 30.84], [1.71, 3.94, 29.45], [1.49, 1.5, 28.0], [1.7, 3.97, 26.74], [1.63, 1.65, 25.14], [-0.56, 3.14, 36.28], [-0.38, 5.56, 35.11], [4.0, 4.75, 33.6], [-0.39, 5.56, 32.21], [-0.58, 3.14, 30.84], [-0.39, 5.56, 29.42], [-0.58, 3.14, 28.06], [-0.42, 5.58, 26.53], [-0.57, 3.12, 25.23]], "largest_force_eV_per_A": 0.011}, "notes_on_the_results": {"warnings": ["The joined cell has rearranged, moving an atom of Ge in MgGeP₂ by 1.4 Å, and another search could end elsewhere.", "The crystals have begun to react or mix, and the values include that. These atoms have lost at least half of their shortest bonds to their own crystal, and are bonded to the other: 2 P of MgGeP₂ (from Ge to Pt) and 1 Ge of MgGeP₂ (from P to Pt)."]}, "run_times": ["structure search with the learned potential PET-MAD and D3 (72 atoms): 244 s on 16 vCPUs (AMD EPYC).", "r²SCAN+rVV10 potentials and edges of a bulk crystal in our DFT code (8 atoms): 5 s on 16 vCPUs (AMD EPYC).", "HSE06 band edges of a bulk crystal in our DFT code (8 atoms): 10 s on 16 vCPUs (AMD EPYC).", "r²SCAN+rVV10 relaxation of a slab in our DFT code, 3 runs (36 to 72 atoms): 51 to 191 s each on 16 vCPUs (AMD EPYC, Intel Xeon).", "r²SCAN+rVV10 single point of a slab in our DFT code, 3 runs (36 to 72 atoms): 42 to 133 s each on 16 vCPUs (AMD EPYC)."]}